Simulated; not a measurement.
{"series": "Single impacts of Ne at 25 eV on fluorinated monoclinic HfO₂(-111), with 18.3 F per nm², along the normal", "what_changes": "the aim", "about": "These values are gathered from the members' own records, and the series may have further members that aren't given here. A pair of members is compared in the methods that have both. The methods disagree on it if two put it in opposite orders, each by more than any stated margin, and it's otherwise too close to tell if one is within that margin. Signs are counted likewise. A percentage is null where the mean size is within the margin. Agreement between methods doesn't show that they're right.", "quantities": [{"quantity": "the projectile's greatest depth beneath the host's highest atom, in Å", "methods_and_checks": ["Each value is from one trajectory of a neutral atom into a slab at rest, by Born–Oppenheimer dynamics in VASP in the functional that is named. It hasn't been checked against measurements."], "members": [{"member": "a point 0.1 Å from the highest Hf atom", "r²SCAN": -1.74}, {"member": "point 1 of an evenly scattered sequence", "r²SCAN": 2.4}]}, {"quantity": "the greatest kinetic energy of any of the slab's atoms, in eV", "methods_and_checks": ["Each value is from one trajectory of a neutral atom into a slab at rest, by Born–Oppenheimer dynamics in VASP in the functional that is named. It hasn't been checked against measurements."], "members": [{"member": "a point 0.1 Å from the highest Hf atom", "r²SCAN": 14.5}, {"member": "point 1 of an evenly scattered sequence", "r²SCAN": 5.14}]}, {"quantity": "the potential energy at the step with the greatest force on the projectile, in eV", "methods_and_checks": ["Single points in VASP on structures from one r²SCAN trajectory for each member, counted from the slab at rest and the projectile far away. All the methods share those structures, and what an impact leaves is partly chance, so their agreement doesn't make a jump between members a trend. No such energy has been checked against a measurement."], "members": [{"member": "a point 0.1 Å from the highest Hf atom", "r²SCAN": 10.62, "r²SCAN+rVV10": 10.55, "PBEsol": 10.14, "RPBE": 10.92}, {"member": "point 1 of an evenly scattered sequence", "r²SCAN": 5.6, "r²SCAN+rVV10": 5.5, "PBEsol": 5.42, "RPBE": 6.13}], "agreement": {"margin": 0.2, "all methods": {"on_each_member's_sign": {"agree": 2, "disagree": 0}, "on_each_pair's_order": {"agree": 1, "disagree": 0}}, "r²SCAN+rVV10 against r²SCAN": {"on_each_member's_sign": {"agree": 2, "disagree": 0}, "on_each_pair's_order": {"agree": 1, "disagree": 0}, "mean_difference": -0.085, "mean_absolute_difference_as_percent_of_the_mean_size": 1.0, "mean_absolute_difference_in_changes_between_members_as_percent_of_their_mean_size": 0.6}, "PBEsol against r²SCAN": {"on_each_member's_sign": {"agree": 2, "disagree": 0}, "on_each_pair's_order": {"agree": 1, "disagree": 0}, "mean_difference": -0.33, "mean_absolute_difference_as_percent_of_the_mean_size": 4.1, "mean_absolute_difference_in_changes_between_members_as_percent_of_their_mean_size": 6.0}, "RPBE against r²SCAN": {"on_each_member's_sign": {"agree": 2, "disagree": 0}, "on_each_pair's_order": {"agree": 1, "disagree": 0}, "mean_difference": 0.415, "mean_absolute_difference_as_percent_of_the_mean_size": 5.1, "mean_absolute_difference_in_changes_between_members_as_percent_of_their_mean_size": 4.6}}}, {"quantity": "the lasting energy of the relaxed slab and of all that left it, in eV", "methods_and_checks": ["Single points in VASP on structures from one r²SCAN trajectory for each member, counted from the slab at rest and the projectile far away. All the methods share those structures, and what an impact leaves is partly chance, so their agreement doesn't make a jump between members a trend. No such energy has been checked against a measurement. The periodic cells are small, which can change what leaves and the damage. Such cells were tested against much larger ones with Ar, on a learned potential. Where either cell lost an atom off its top, both lost as many in about 70%. The counts of broken bonds differed by 28% of their mean. Bonds are judged by distance."], "members": [{"member": "a point 0.1 Å from the highest Hf atom", "r²SCAN": 2.44, "r²SCAN+rVV10": 2.49, "PBEsol": 2.39, "RPBE": 1.99}, {"member": "point 1 of an evenly scattered sequence", "r²SCAN": 2.74, "r²SCAN+rVV10": 2.65, "PBEsol": 2.72, "RPBE": 3.14}], "agreement": {"margin": 0.3, "all methods": {"on_each_member's_sign": {"agree": 2, "disagree": 0}, "on_each_pair's_order": {"agree": 0, "disagree": 0, "too_close_to_tell": 1}}, "r²SCAN+rVV10 against r²SCAN": {"on_each_member's_sign": {"agree": 2, "disagree": 0}, "on_each_pair's_order": {"agree": 0, "disagree": 0, "too_close_to_tell": 1}, "mean_difference": -0.02, "mean_absolute_difference_as_percent_of_the_mean_size": 2.7, "mean_absolute_difference_in_changes_between_members_as_percent_of_their_mean_size": 46.7}, "PBEsol against r²SCAN": {"on_each_member's_sign": {"agree": 2, "disagree": 0}, "on_each_pair's_order": {"agree": 0, "disagree": 0, "too_close_to_tell": 1}, "mean_difference": -0.035, "mean_absolute_difference_as_percent_of_the_mean_size": 1.4, "mean_absolute_difference_in_changes_between_members_as_percent_of_their_mean_size": 10.0}, "RPBE against r²SCAN": {"on_each_member's_sign": {"agree": 2, "disagree": 0}, "on_each_pair's_order": {"agree": 0, "disagree": 0, "too_close_to_tell": 1}, "mean_difference": -0.025, "mean_absolute_difference_as_percent_of_the_mean_size": 16.4, "mean_absolute_difference_in_changes_between_members_as_percent_of_their_mean_size": 283.3}}}]}